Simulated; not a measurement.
{"formula": "Ra3In4O9", "space_group": "R-3m", "property": "orbital make-up of the electronic states", "method": {"name": "r²SCAN, with Löwdin's projections of the states", "program": "our DFT code", "known_error": "In our tests on 61 crystals, our DFT code and VASP agreed within 0.05 eV on a centre and 1 point on a share nine times in ten, but another choice of orbitals often changes a share by 10 to 60% of itself, and typically moves a centre by 0.1 eV, or by 0.3 for an early metal's d and 0.7 for a metal's p."}, "notes": ["Our DFT code projects the states on free atoms' orbitals, made orthogonal by Löwdin's method, and our own script averages over energy, so counts and shares are approximate.", "A shell's centre is the mean energy of the middle 80% of its filled states, over all its element's atoms, and its marks are the means around their 10% and 90% points. Its count includes its share of the bonds, so a formally empty shell has one too.", "What a shell has below the lowest energy that is counted, as in the 2s bands of N, O and F, is left out, so its count can be short.", "Energies are from the valence-band top, and states are counted down to −12 eV, or −17 for In 5s. A shell may have gaps between its marks, so its centre is a mean and needn't be a level. Weight in a distant band can pull a mark far out, and the centre too.", "The shares of the highest filled and the lowest empty state are means over any states that are degenerate with them. Those within 0.3 eV can differ, since a flatter band nearby can outweigh that state.", "The empty d shell of Ra is projected on for the shares, and not for the counts.", "The d shell of Ra is wide enough to take in part of the neighbours' states, so its weight in the filled states can be too high.", "These states are calculated without spin–orbit coupling, which would split In 5p.", "The remaining notes are on the crystal's structure and ground state.", "Nearly all the compounds of Ra from which the hull is built are copies of like elements' compounds, so a missing competing phase is likelier than usual.", "The gap of an oxide of Zn, Cd, In or tetravalent Sn in r²SCAN is often half the real one."], "caution": "Some of these results are doubtful; see the notes after them.", "values": {"filled_shells": {"In 5s": {"electrons_per_atom": 0.6, "centre_eV": -4.71, "lower_mark_eV": -5.9, "upper_mark_eV": -3.0}, "In 5p": {"electrons_per_atom": 0.8, "centre_eV": -2.83, "lower_mark_eV": -6.4, "upper_mark_eV": -1.3}, "O 2p": {"electrons_per_atom": 5.1, "centre_eV": -1.5, "lower_mark_eV": -4.0, "upper_mark_eV": -0.3}}, "shares_within_0.3_eV_of_the_valence_band_top_percent": {"O 2p": 95, "Ra 6d": 1, "the rest": 4}, "shares_within_0.3_eV_of_the_conduction_band_bottom_percent": {"In 5s": 34, "O 2p": 9, "Ra 6d": 2, "In 5p": 1, "the rest": 54}, "shares_of_the_highest_filled_state_percent": {"O 2p": 95, "the rest": 5}, "shares_of_the_lowest_empty_state_percent": {"In 5s": 36, "O 2p": 3, "Ra 6d": 2, "In 5p": 1, "the rest": 58}}, "structure": {"cell": {"a": 5.971, "c": 24.62}, "sites": [["Ra", "3a", 0, 0, 0], ["Ra", "6c", 0, 0, 0.4217], ["In", "6c", 0, 0, 0.1595], ["In", "6c", 0, 0, 0.2822], ["O", "9e", 0.5, 0, 0], ["O", "18h", 0.1599, 0.8401, 0.777]], "relaxed_in": "r²SCAN", "starting_structure": "a guess, made by putting other elements into another crystal's structure, with its cell estimated from like compounds, by learned potentials and a fit to DFT's volumes"}, "ground_state": {"method": "r²SCAN", "program": "our DFT code", "energy_above_hull_meV_per_atom": 0, "magnetic_order": "none"}, "notes_on_the_results": {"notes": ["The rest of the states lies in shells that aren't named, such as most elements' outer s, or in no orbital, as between the atoms. At the conduction-band bottom it is so large that the named shells are a poor description. Most metals' empty p shells aren't projected on, so their neighbours' counts and shares take in part of that weight.", "The remaining notes are on the crystal's structure and ground state.", "The crystal's relaxation began in space group R32 with 16 atoms in the primitive cell, and ended within 0.03 Å of the higher symmetry of space group R-3m."]}, "run_times": {"this_property": ["Our DFT code, r²SCAN single point with density of states, 2 runs (16 atoms, 5×5×5 k-mesh, 11×11×11 k-mesh for the density of states): 49 s each on 16 vCPUs (Intel Xeon).", "Of these, the runs added for the analysis of the shells (methods run: r²SCAN) used 13 vCPU-minutes.", "Of these, the runs added for the analysis of the band edges (methods run: r²SCAN) used 13 vCPU-minutes.", "A calculation may also rest on runs that weren't added for it."]}}